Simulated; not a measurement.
{"material": "Pm-3m HoTl(100) on P4₂/mbc PdSe(001)", "family": "metals on semiconductors and insulators", "design": {"substrate": "PdSe", "film": "HoTl", "fit": 1}, "method": "One abrupt interface between two stoichiometric slabs in vacuum, at 0 K, with the film strained to the substrate. Indices are on the axes of each space group's standard setting. Each crystal was relaxed beforehand in r²SCAN+rVV10 in VASP. The learned potential PET-MAD ranked its faces and endings, and with D3 chose the arrangement, and but for magnetic metals and some other magnets set the film's thinning and inner displacements and each slab's far face, which DFT holds as they are. r²SCAN+rVV10 in our DFT code (PAW, 480 eV, dipole correction) relaxed up to 6 Å on each side of the interface, and the same atoms of each slab alone, for up to three pairs of endings. The values are those of the pair with the highest work of separation less the cost of its two cuts, which is the potential's less what the bare slabs gain in DFT. Band edges are those of the unstrained bulk crystals in HSE06, plus any spin–orbit shift from r²SCAN in VASP, lined up by the atoms' potentials in each slab's middle, and followed to the interface along any field there.", "check_against_measurements": {"summary": "The barriers were compared with published measurements on 249 pairs, whatever face was measured and with a pair's two barriers related by its measured gap, and were 0.45 eV off for electrons and 0.53 for holes (root mean square), with the largest misses on wide gaps. Their differences between two substrates under one metal beat predicting none, though for electrons only narrowly without the gaps of over 5 eV, but those between two metals on one substrate didn't: they were 0.44 eV off against 0.38, though 70% of those measured at 0.2 eV or more had the right sign. The works were compared with those of 62 pairs, mostly from liquid drops on ceramics or glass and then raised by 28% (the median by which the solid metals' calculated surface energies exceed their liquids' measured surface tensions), and were 0.76 J/m² too high on average, most of all on nitrides, SiC and diamond, and their differences were worse than predicting none (1.04 against 0.54 J/m²). The dipole is unchecked. Where two metals' barriers were calculated to differ by 0.65 eV or more, the measured difference was typically a third of that, so a ranking of metals is the calculation's, and may not hold in real contacts. The 25 electron barriers that were calculated at 0.6 eV or less, with 1.5 eV or more for holes, were 0.5 eV too low on average. About a fifth of the library was added after this comparison: most of its magnets, ordered alloys and semimetals, every crystal of over 24 atoms, and those with Pr, Nd or a noble gas. Eleven electron barriers with those metals, seven of them Cr's, were then 0.77 eV off, or 0.43 without Cr on BN, which was 2.2 eV too low. Three more were stopped unfinished.", "properties": {"electron barrier": {"bar": "missed, with an error in a change of substrate of 0.63 eV, against a bar of 0.40 and 1.31 for predicting no change", "least_change_taken_as_resolved": "0.65 eV"}, "hole barrier": {"bar": "missed, with an error in a change of substrate of 0.80 eV, against a bar of 0.40 and 1.71 for predicting no change", "least_change_taken_as_resolved": "0.8 eV"}}, "failed": {"a barrier's change between two metals on one substrate": "an error of 0.44 eV, against a bar of 0.40 and 0.38 for predicting no change", "work of separation": "an error in a change of 1.04 J/m², against a bar of 0.45 and 0.54 for predicting no change"}}, "known_limit": "Against measurements of liquid metals on crystals with a gap, this method's works of separation did worse than predicting no change. They are those of ideal, clean faces, and can be many times the measured ones, above all on diamond, SiC and nitrides. Where our DFT code holds a lanthanide's 4f shell in the core, it uses pslibrary's PAW files with an added f projector. That projector was set by agreement with VASP, so a repeat in VASP isn't wholly independent.", "warnings": ["The 4f electrons of Ho are held in the core, as for a trivalent atom, by pslibrary's PAW files with an added f projector that was set by agreement with VASP.", "Only those faces of PdSe that have small cells were tried, so it may have one of lower energy.", "Nothing tests how far the two crystals would react in time, or whether this interface could be grown. Other faces, endings or oxygen contents can give very different values."], "caution": "Some of these results are doubtful; see the notes after them.", "substrate": {"formula": "PdSe", "space_group": "P4_2/mbc", "lattice_lengths_A": [11.649, 11.649, 7.026], "face": "(001)", "cells_in_the_ending": 1, "outer_planes_before_relaxing": "Pd₄, Pd₄Se₈ at 1.7 Å, Se₄ at 1.9 Å (the cut goes through a plane of Pd₈, and leaves it partly filled, with Pd₄)", "on_the_relaxed_bare_face": "each element's outermost atom lies at a depth of 0.0 Å for Se and 0.3 Å for Pd", "hse06_gap_eV": 0.91, "r2scan_rvv10_gap_without_spin_orbit_coupling_eV": 0.36, "spin_orbit_coupling_included": true, "bare_ionisation_energy_eV": 5.91, "bare_electron_affinity_eV": 5.0}, "film": {"formula": "HoTl", "space_group": "Pm-3m", "lattice_lengths_A": [3.731, 3.731, 3.731], "face": "(100)", "cells_in_the_ending": 1, "outer_planes_before_relaxing": "Ho, Tl at 1.9 Å", "on_the_relaxed_bare_face": "each element's outermost atom lies at a depth of 0.0 Å for Ho and 1.8 Å for Tl", "note": "The lattice lengths are the unstrained crystal's, and the bare levels the strained film's.", "bare_work_function_eV": 3.5}, "fit": "10 cells of HoTl(100) on 1 of PdSe(001), with [03-1] along [100], in 135.7 Å² and 248 atoms; the film is strained by −1.3% and −1.3% in the plane and +2.9% along its normal", "values": {"electron_barrier_eV": 0.09, "hole_barrier_eV": 0.82, "work_of_separation_J_per_m2": 4.41, "shortest_distance_across_A": 2.57, "interface_dipole_eV": -1.59}, "standard_errors": {"electron_barrier_eV": 0.2, "hole_barrier_eV": 0.2, "interface_dipole_eV": 0.2}, "definitions": {"electron_barrier_eV": "The substrate's conduction edge less the Fermi level.", "hole_barrier_eV": "The Fermi level less the substrate's valence edge.", "work_of_separation_J_per_m2": "The energy to part the interface into two relaxed slabs, with the film still strained.", "shortest_distance_across_A": "The shortest distance between an atom of the substrate and one of the film.", "interface_dipole_eV": "How far joining raises the film's levels against the substrate's, from where a common vacuum level puts them.", "standard_errors": "Rough allowances for tied endings, a field in a slab, charge in r²SCAN's bands or a semimetal's gap on the k-mesh. They aren't statistical, and leave out the method's own error."}, "search": ["the learned potential PET-MAD, with D3's dispersion, relaxed 32 placings of 2 pairs of endings, and has a work of separation of 4.02 J/m² for this one", "PdSe ends, before relaxing and in one cell of its face, in Pd₄, Pd₄Se₈ at 1.7 Å, Se₄ at 1.9 Å (the cut goes through a plane of Pd₈, and leaves it partly filled, with Pd₄)", "HoTl ends, before relaxing and in one cell of its face, in Ho, Tl at 1.9 Å", "the potential has no spin, and was given Y in place of Ho"], "other_endings": [], "bonding": "shortest distance across 2.57 Å (Ho–Pd, the film's atom first); contacts within 1.17 times their covalent radii and 0.7 Å of both atoms' shortest: Ho–Pd 17.0 per nm² at 2.57–3.12 Å, Ho–Se 22.1 per nm² at 2.67–3.20 Å, Tl–Pd 3.7 per nm² at 2.72–2.98 Å, Tl–Se 0.7 per nm² at 2.95 Å", "structure": {"cell_A": [[11.649, 0.0, 0.0], [0.0, 11.649, 0.0], [0.0, 0.0, 51.84]], "symbols": "Pd Pd Pd Pd Se Se Se Se Pd Pd Pd Pd Se Se Se Se Se Se Se Se Pd Pd Pd Pd Pd Pd Pd Pd Se Se Se Se Pd Pd Pd Pd Se Se Se Se Se Se Se Se Pd Pd Pd Pd Pd Pd Pd Pd Se Se Se Se Pd Pd Pd Pd Se Se Se Se Se Se Se Se Pd Pd Pd Pd Pd Pd Pd Pd Se Se Se Se Pd Pd Pd Pd Se Se Se Se Se Se Se Se Pd Pd Pd Pd Pd Pd Pd Pd Se Se Se Se Pd Pd Pd Pd Se Se Se Se Se Se Se Se Pd Pd Pd Pd Pd Pd Pd Pd Se Se Se Se Pd Pd Pd Pd Se Se Se Se Se Se Se Se Pd Pd Pd Pd Pd Pd Pd Pd Se Se Se Se Pd Pd Pd Pd Se Se Se Se Se Se Se Se Pd Pd Pd Pd Tl Ho Tl Ho Tl Ho Tl Ho Tl Ho Tl Ho Tl Ho Tl Ho Tl Ho Tl Ho Tl Ho Tl Ho Tl Ho Tl Ho Tl Ho Tl Ho Tl Ho Tl Ho Tl Ho Tl Ho Tl Ho Tl Ho Tl Ho Tl Ho Tl Ho Tl Ho Tl Ho Tl Ho Tl Ho Tl Ho Tl Ho Tl Ho Tl Ho Tl Ho Tl Ho Tl Ho Tl Ho Tl Ho Tl Ho Tl Ho", "substrate_atoms": 168, "positions_from_the_learned_potential_A": [[1.31, 11.26, 6.67], [10.36, 0.35, 6.66], [3.19, 8.98, 7.03], [8.45, 2.61, 7.02], [9.54, 10.09, 7.82], [2.1, 1.54, 7.82], [7.83, 4.78, 7.78], [3.82, 6.82, 7.8], [1.35, 7.05, 8.03], [7.15, 10.22, 8.11], [10.29, 4.55, 8.01], [4.48, 1.41, 8.13], [4.73, 10.58, 7.93], [10.53, 6.95, 7.75], [6.91, 1.04, 7.96], [1.12, 4.65, 7.75], [1.15, 9.5, 8.21], [10.49, 2.1, 8.2], [4.58, 3.84, 8.06], [7.07, 7.78, 8.06], [11.02, 10.09, 9.78], [0.62, 1.55, 9.78], [5.3, 7.3, 9.7], [6.36, 4.33, 9.7], [8.98, 7.45, 9.61], [2.67, 4.2, 9.61], [3.09, 9.99, 9.7], [8.55, 1.65, 9.71], [10.39, 2.06, 11.32], [1.26, 9.58, 11.32], [7.14, 7.87, 11.24], [4.52, 3.78, 11.24], [10.33, 4.51, 11.46], [4.52, 1.33, 11.41], [1.32, 7.13, 11.46], [7.12, 10.32, 11.42], [6.96, 1.12, 11.45], [1.12, 4.69, 11.42], [4.68, 10.52, 11.43], [10.53, 6.96, 11.42], [2.11, 1.28, 11.66], [9.54, 10.37, 11.66], [3.77, 7.1, 11.63], [7.88, 4.55, 11.63], [1.51, 11.12, 13.2], [10.14, 0.53, 13.2], [7.34, 6.35, 13.2], [4.31, 5.3, 13.2], [4.16, 8.95, 13.2], [7.48, 2.7, 13.2], [9.99, 8.52, 13.2], [1.66, 3.13, 13.2], [9.59, 10.37, 14.78], [2.06, 1.28, 14.78], [7.89, 4.54, 14.78], [3.76, 7.1, 14.78], [1.31, 7.14, 14.95], [7.14, 10.33, 14.95], [10.33, 4.51, 14.95], [4.51, 1.31, 14.95], [4.7, 10.52, 14.95], [10.52, 6.95, 14.95], [6.95, 1.12, 14.95], [1.12, 4.7, 14.95], [1.28, 9.59, 15.13], [10.37, 2.06, 15.13], [4.54, 3.76, 15.13], [7.1, 7.89, 15.13], [11.12, 10.14, 16.71], [0.53, 1.51, 16.71], [5.3, 7.34, 16.71], [6.35, 4.31, 16.71], [8.95, 7.48, 16.71], [2.7, 4.16, 16.71], [3.13, 9.99, 16.71], [8.52, 1.66, 16.71], [10.37, 2.06, 18.29], [1.28, 9.59, 18.29], [7.1, 7.89, 18.29], [4.54, 3.76, 18.29], [10.33, 4.51, 18.47], [4.51, 1.31, 18.47], [1.31, 7.14, 18.47], [7.14, 10.33, 18.47], [6.95, 1.12, 18.47], [1.12, 4.7, 18.47], [4.7, 10.52, 18.47], [10.52, 6.95, 18.47], [2.06, 1.28, 18.64], [9.59, 10.37, 18.64], [3.76, 7.1, 18.64], [7.89, 4.54, 18.64], [1.51, 11.12, 20.22], [10.14, 0.53, 20.22], [7.34, 6.35, 20.22], [4.31, 5.3, 20.22], [4.16, 8.95, 20.22], [7.48, 2.7, 20.22], [9.99, 8.52, 20.22], [1.66, 3.13, 20.22], [9.59, 10.37, 21.8], [2.06, 1.28, 21.8], [7.89, 4.54, 21.8], [3.76, 7.1, 21.8], [1.31, 7.14, 21.98], [7.14, 10.33, 21.98], [10.33, 4.51, 21.98], [4.51, 1.31, 21.98], [4.7, 10.52, 21.98], [10.52, 6.95, 21.98], [6.95, 1.12, 21.98], [1.12, 4.7, 21.98], [1.28, 9.59, 22.15], [10.37, 2.06, 22.15], [4.54, 3.76, 22.15], [7.1, 7.89, 22.15], [11.12, 10.14, 23.74], [0.53, 1.51, 23.74], [5.3, 7.34, 23.74], [6.35, 4.31, 23.74], [8.95, 7.48, 23.74], [2.7, 4.16, 23.74], [3.13, 9.99, 23.74], [8.52, 1.66, 23.74], [10.35, 2.21, 25.21], [1.26, 9.55, 25.29], [7.12, 7.91, 25.29], [4.52, 3.69, 25.26], [10.28, 4.58, 25.64], [4.39, 1.24, 25.57], [1.26, 7.1, 25.54], [7.09, 10.34, 25.51], [6.87, 1.15, 25.42], [1.11, 4.59, 25.63], [4.65, 10.44, 25.59], [10.49, 7.04, 25.77], [1.95, 1.15, 25.74], [9.56, 10.45, 25.57], [3.71, 7.08, 25.52], [7.81, 4.63, 25.69], [1.17, 10.96, 27.27], [9.84, 0.85, 27.07], [7.26, 6.46, 27.24], [4.05, 5.23, 27.05], [3.87, 8.81, 27.24], [7.11, 2.79, 27.18], [10.03, 8.83, 27.37], [1.12, 2.74, 27.42], [8.96, 10.79, 28.58], [1.44, 0.83, 29.27], [7.15, 4.64, 28.87], [2.99, 6.89, 28.52], [10.07, 6.19, 28.26], [6.55, 10.43, 28.57], [9.5, 3.35, 28.28], [3.83, 1.09, 28.78], [4.11, 10.31, 29.23], [9.8, 6.38, 30.88], [6.23, 1.19, 28.76], [0.05, 3.95, 29.4], [0.3, 9.31, 29.38], [8.48, 2.68, 31.08], [3.57, 3.53, 28.75], [7.22, 8.1, 29.27], [5.23, 6.67, 29.62], [5.0, 4.01, 30.68], [2.99, 8.38, 30.66], [7.91, 11.3, 30.88], [0.34, 1.55, 45.18], [1.5, 10.86, 43.4], [0.34, 1.54, 41.51], [1.5, 10.86, 39.53], [0.34, 1.54, 37.61], [1.57, 10.92, 35.54], [0.26, 1.39, 33.34], [1.68, 10.73, 31.42], [1.5, 5.05, 45.18], [2.67, 2.71, 43.4], [1.51, 5.03, 41.51], [2.67, 2.71, 39.53], [1.5, 5.04, 37.61], [2.61, 2.7, 35.47], [1.47, 5.16, 33.47], [2.27, 2.88, 31.1], [2.67, 8.54, 45.18], [3.83, 6.21, 43.4], [2.67, 8.53, 41.51], [3.83, 6.2, 39.53], [2.67, 8.53, 37.61], [3.79, 6.16, 35.62], [2.49, 8.49, 33.46], [3.96, 6.18, 32.0], [8.49, 2.72, 45.18], [9.66, 0.38, 43.4], [8.49, 2.7, 41.51], [9.65, 0.38, 39.53], [8.49, 2.71, 37.61], [9.8, 0.38, 35.63], [8.4, 2.6, 34.02], [10.47, 1.23, 29.85], [9.66, 6.21, 45.18], [10.82, 3.88, 43.4], [9.66, 6.2, 41.51], [10.82, 3.87, 39.53], [9.65, 6.2, 37.61], [10.9, 3.86, 35.63], [9.66, 6.38, 34.02], [10.67, 4.02, 32.1], [10.82, 9.7, 45.18], [0.34, 7.37, 43.4], [10.82, 9.69, 41.51], [0.34, 7.37, 39.53], [10.82, 9.7, 37.61], [0.42, 7.44, 35.63], [10.93, 9.74, 33.54], [0.72, 6.62, 29.99], [5.0, 3.88, 45.18], [6.16, 1.55, 43.4], [5.0, 3.87, 41.51], [6.16, 1.54, 39.53], [5.0, 3.87, 37.61], [6.06, 1.4, 35.6], [5.02, 3.74, 33.59], [5.96, 1.53, 31.53], [6.16, 7.37, 45.18], [7.33, 5.04, 43.4], [6.16, 7.36, 41.51], [7.32, 5.04, 39.53], [6.16, 7.37, 37.61], [7.26, 5.05, 35.64], [6.35, 7.41, 33.73], [7.34, 5.36, 31.54], [7.33, 10.87, 45.18], [8.49, 8.54, 43.4], [7.33, 10.86, 41.51], [8.49, 8.53, 39.53], [7.32, 10.86, 37.61], [8.48, 8.73, 35.59], [7.59, 10.94, 33.53], [9.53, 9.09, 30.82], [3.83, 0.39, 45.18], [5.0, 9.7, 43.4], [3.84, 0.38, 41.51], [5.0, 9.7, 39.53], [3.83, 0.38, 37.61], [4.91, 9.66, 35.42], [3.76, 0.38, 33.42], [5.66, 9.31, 31.35]], "relaxed_positions_A": [[1.31, 11.26, 6.67], [10.36, 0.35, 6.66], [3.19, 8.98, 7.03], [8.45, 2.61, 7.02], [9.54, 10.09, 7.82], [2.1, 1.54, 7.82], [7.83, 4.78, 7.78], [3.82, 6.82, 7.8], [1.35, 7.05, 8.03], [7.15, 10.22, 8.11], [10.29, 4.55, 8.01], [4.48, 1.41, 8.13], [4.73, 10.58, 7.93], [10.53, 6.95, 7.75], [6.91, 1.04, 7.96], [1.12, 4.65, 7.75], [1.15, 9.5, 8.21], [10.49, 2.1, 8.2], [4.58, 3.84, 8.06], [7.07, 7.78, 8.06], [11.02, 10.09, 9.78], [0.62, 1.55, 9.78], [5.3, 7.3, 9.7], [6.36, 4.33, 9.7], [8.98, 7.45, 9.61], [2.67, 4.2, 9.61], [3.09, 9.99, 9.7], [8.55, 1.65, 9.71], [10.39, 2.06, 11.32], [1.26, 9.58, 11.32], [7.14, 7.87, 11.24], [4.52, 3.78, 11.24], [10.33, 4.51, 11.46], [4.52, 1.33, 11.41], [1.32, 7.13, 11.46], [7.12, 10.32, 11.42], [6.96, 1.12, 11.45], [1.12, 4.69, 11.42], [4.68, 10.52, 11.43], [10.53, 6.96, 11.42], [2.11, 1.28, 11.66], [9.54, 10.37, 11.66], [3.77, 7.1, 11.63], [7.88, 4.55, 11.63], [1.51, 11.12, 13.2], [10.14, 0.53, 13.2], [7.34, 6.35, 13.2], [4.31, 5.3, 13.2], [4.16, 8.95, 13.2], [7.48, 2.7, 13.2], [9.99, 8.52, 13.2], [1.66, 3.13, 13.2], [9.59, 10.37, 14.78], [2.06, 1.28, 14.78], [7.89, 4.54, 14.78], [3.76, 7.1, 14.78], [1.31, 7.14, 14.95], [7.14, 10.33, 14.95], [10.33, 4.51, 14.95], [4.51, 1.31, 14.95], [4.7, 10.52, 14.95], [10.52, 6.95, 14.95], [6.95, 1.12, 14.95], [1.12, 4.7, 14.95], [1.28, 9.59, 15.13], [10.37, 2.06, 15.13], [4.54, 3.76, 15.13], [7.1, 7.89, 15.13], [11.12, 10.14, 16.71], [0.53, 1.51, 16.71], [5.3, 7.34, 16.71], [6.35, 4.31, 16.71], [8.95, 7.48, 16.71], [2.7, 4.16, 16.71], [3.13, 9.99, 16.71], [8.52, 1.66, 16.71], [10.37, 2.06, 18.29], [1.28, 9.59, 18.29], [7.1, 7.89, 18.29], [4.54, 3.76, 18.29], [10.33, 4.51, 18.47], [4.51, 1.31, 18.47], [1.31, 7.14, 18.47], [7.14, 10.33, 18.47], [6.95, 1.12, 18.47], [1.12, 4.7, 18.47], [4.7, 10.52, 18.47], [10.52, 6.95, 18.47], [2.06, 1.28, 18.64], [9.59, 10.37, 18.64], [3.76, 7.1, 18.64], [7.89, 4.54, 18.64], [1.51, 11.12, 20.22], [10.14, 0.53, 20.22], [7.34, 6.35, 20.22], [4.31, 5.3, 20.22], [4.16, 8.95, 20.22], [7.48, 2.7, 20.22], [9.99, 8.52, 20.22], [1.66, 3.13, 20.22], [9.59, 10.37, 21.8], [2.06, 1.28, 21.8], [7.89, 4.54, 21.8], [3.76, 7.1, 21.8], [1.31, 7.14, 21.98], [7.14, 10.33, 21.98], [10.33, 4.51, 21.98], [4.51, 1.31, 21.98], [4.7, 10.52, 21.98], [10.52, 6.95, 21.98], [6.95, 1.12, 21.98], [1.12, 4.7, 21.98], [1.28, 9.59, 22.15], [10.37, 2.06, 22.15], [4.54, 3.76, 22.15], [7.1, 7.89, 22.15], [11.12, 10.14, 23.74], [0.53, 1.51, 23.74], [5.3, 7.34, 23.74], [6.35, 4.31, 23.74], [8.95, 7.48, 23.74], [2.7, 4.16, 23.74], [3.13, 9.99, 23.74], [8.52, 1.66, 23.74], [10.37, 2.31, 25.17], [1.27, 9.65, 25.27], [7.11, 7.93, 25.3], [4.51, 3.65, 25.24], [10.27, 4.78, 25.17], [4.32, 1.22, 25.63], [1.27, 7.19, 25.38], [7.11, 10.35, 25.54], [6.83, 1.15, 25.44], [1.07, 4.72, 25.49], [4.64, 10.42, 25.61], [10.48, 7.2, 25.82], [1.85, 1.27, 26.0], [9.57, 10.52, 25.64], [3.74, 7.05, 25.58], [7.85, 4.63, 25.58], [1.34, 10.86, 27.34], [9.75, 1.02, 27.06], [7.24, 6.37, 27.2], [4.25, 5.17, 27.08], [4.05, 8.75, 27.31], [7.34, 2.77, 27.18], [10.6, 9.18, 27.5], [1.29, 3.43, 27.71], [9.49, 11.12, 29.02], [1.64, 0.45, 29.5], [7.81, 4.57, 28.78], [3.73, 6.77, 28.88], [9.93, 6.46, 28.21], [7.05, 10.53, 29.01], [10.09, 3.74, 27.71], [4.06, 0.96, 28.77], [4.54, 10.24, 29.17], [10.0, 6.1, 30.9], [6.46, 1.26, 28.84], [1.02, 4.28, 30.19], [0.79, 8.79, 29.35], [8.92, 2.49, 31.19], [3.79, 3.36, 28.64], [7.31, 8.03, 29.13], [5.62, 6.82, 30.7], [5.07, 3.9, 30.72], [3.33, 8.67, 30.85], [8.68, 10.99, 31.5], [0.35, 1.48, 45.13], [1.51, 10.79, 43.35], [0.35, 1.47, 41.45], [1.51, 10.79, 39.47], [0.35, 1.47, 37.55], [1.6, 10.76, 35.47], [0.43, 1.25, 33.41], [1.37, 10.37, 31.64], [1.51, 4.97, 45.13], [2.68, 2.64, 43.35], [1.52, 4.96, 41.45], [2.68, 2.64, 39.47], [1.51, 4.97, 37.55], [2.73, 2.49, 35.5], [1.61, 4.94, 34.08], [2.77, 2.3, 31.17], [2.68, 8.47, 45.13], [3.84, 6.13, 43.35], [2.68, 8.46, 41.45], [3.84, 6.13, 39.47], [2.68, 8.46, 37.55], [3.89, 6.14, 35.7], [2.9, 8.41, 33.56], [3.11, 5.89, 31.53], [8.5, 2.64, 45.13], [9.67, 0.31, 43.35], [8.5, 2.63, 41.45], [9.66, 0.31, 39.47], [8.5, 2.64, 37.55], [9.85, 0.27, 35.57], [8.46, 2.6, 34.1], [10.96, 1.94, 29.33], [9.67, 6.14, 45.13], [10.83, 3.8, 43.35], [9.67, 6.13, 41.45], [10.83, 3.8, 39.47], [9.66, 6.13, 37.55], [10.86, 3.75, 35.76], [9.57, 6.22, 34.01], [11.0, 3.95, 32.33], [10.83, 9.63, 45.13], [0.35, 7.3, 43.35], [10.83, 9.62, 41.45], [0.35, 7.3, 39.47], [10.83, 9.63, 37.55], [0.36, 7.48, 35.43], [10.53, 9.64, 33.4], [0.97, 6.31, 28.01], [5.01, 3.81, 45.13], [6.17, 1.47, 43.35], [5.01, 3.8, 41.45], [6.17, 1.47, 39.47], [5.0, 3.8, 37.55], [6.06, 1.48, 35.64], [4.98, 3.75, 33.51], [6.37, 1.44, 31.57], [6.17, 7.3, 45.13], [7.34, 4.97, 43.35], [6.17, 7.29, 41.45], [7.33, 4.97, 39.47], [6.17, 7.3, 37.55], [7.21, 5.0, 35.64], [5.93, 7.06, 33.52], [7.53, 5.05, 31.64], [7.34, 10.8, 45.13], [8.5, 8.46, 43.35], [7.34, 10.79, 41.45], [8.5, 8.46, 39.47], [7.33, 10.79, 37.55], [8.37, 8.5, 35.54], [7.36, 10.94, 33.87], [9.76, 8.68, 30.28], [3.84, 0.31, 45.13], [5.01, 9.63, 43.35], [3.85, 0.3, 41.45], [5.0, 9.63, 39.47], [3.84, 0.31, 37.55], [5.01, 9.62, 35.53], [3.9, 0.14, 33.32], [6.03, 9.42, 31.47]], "largest_force_eV_per_A": 0.028}, "notes_on_the_results": {"warnings": ["Alone, the slab of PdSe has states deep in its gap, as a face that isn't fully reconstructed does. Its bare levels, the dipole and the work may therefore be far from a real surface's, and so may the line-up where the crystals hardly bond.", "The Fermi level has reached r²SCAN's own conduction band, whose carriers hold it back, so the barriers are less sure. The edges are read just behind the relaxed atoms.", "The joined cell has rearranged, moving an atom of Pd in PdSe by 3.2 Å and an atom of Ho in HoTl by 4.0 Å, and another search could end elsewhere.", "The crystals have begun to react or mix, and the values include that. These atoms have lost at least half of their shortest bonds to their own crystal, and are bonded to the other: 1 Pd of PdSe (from Se to Ho), 3 Se of PdSe (from Pd to Ho), 2 Pd of PdSe (from Se to Tl), 2 Ho of HoTl (from Tl to Pd) and 1 Ho of HoTl (from Tl to Se).", "Alone, the slab of PdSe has rearranged, moving an atom of Pd by 2.1 Å. Its bare levels are that slab's, and the work is measured against it."]}, "run_times": ["structure search with the learned potential PET-MAD and D3 (248 atoms): 946 s on 16 vCPUs (AMD EPYC).", "r²SCAN+rVV10 potentials and edges of a bulk crystal in our DFT code (48 atoms): 15 s on 16 vCPUs (AMD EPYC).", "HSE06 band edges of a bulk crystal in our DFT code (48 atoms): 32 s on 60 vCPUs (AMD EPYC).", "r²SCAN+rVV10 relaxation of a slab in our DFT code, 4 runs (80 to 248 atoms): 185 to 4,263 s each on 16 vCPUs (AMD EPYC, Intel Xeon).", "r²SCAN+rVV10 single point of a slab in our DFT code, 3 runs (80 to 248 atoms): 105 to 556 s each on 16 vCPUs (AMD EPYC)."]}